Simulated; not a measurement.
{"property": "nucleation of a metal on a surface: a small cluster, flat against heaped", "metal": "Sb", "atoms": 3, "substrate": "TiN(111), with a full layer of NH in the places of the next N", "series": ["Sb clusters on TiN(111), with a full layer of NH in the places of the next N, by the number of atoms", "Clusters of 3 atoms on TiN(111), with a full layer of NH in the places of the next N, by the metal", "Clusters of 3 Sb atoms, by the substrate"], "slab": "The slab was cut from the bulk crystal, with 7 atomic layers, of which 4 are Ti. The lowest 3 are held at the bulk's places. A held layer of O covers its back. Its cell has 120 atoms. The full, ordered layer is an idealised ending.", "method": "Plane-wave PAW DFT, with a dipole correction, a 3×3 k-mesh and 0.15 eV of Gaussian smearing, from which the energies are extrapolated to none. r²SCAN+rVV10 (cutoff 570 eV) chose the structures. RPBE (510 eV) and PBEsol (510 eV) relaxed those again wherever they give a value, with no wider search. All are on r²SCAN+rVV10's lattice. In the DFT code each final energy had a search for lower electronic states with collinear spins, which doesn't try every magnetic order. There is no spin–orbit, zero-point or thermal term, and no vibrations were calculated. The free atom is in each method's lowest state, which needn't be the real atom's.", "search": "The learned potentials PET-MAD-S v1.6.0 and PET-OMat-S v1.0.0 (with D3) and a third one relaxed 434 random, grown and altered starts, some of them as deep as the lone adatom, and any that split or came within 4.3 Å of its periodic image was dropped. r²SCAN+rVV10 at 450 eV on a 2×2 k-mesh shifted off Γ began to relax 24 of their low structures, and went on with 9, of which 6 had the full settings. A potential also chose some of the relaxations' steps, but every structure here ends on DFT's own forces (at most 0.06 eV/Å, or 0.08 in the other relaxed methods). RPBE's values for the lone adatom are from another structure, which another search had chosen, and which is 0.05 eV lower in that method. The lone adatom was relaxed from a structure that another search had found.", "definitions": "A cluster is heaped if an atom sits on top of others, or stands over 1.2 Å above one and clearly further from the slab, so an upright one counts. Any other is called flat, and can be tilted, puckered or even three-dimensional. Either may be a saddle. One under which a bond of the slab has parted counts apart, as reacted. Reactions, alloying and defects weren't searched for. But for their difference, the energies are of the lower of flat and heaped, and a positive binding is a gain.", "known_errors": "This method missed our own marks against measurements. In r²SCAN+rVV10, dimers' binding on metals had a median error of 47% (0.09 eV; always guessing the measured median gives 34%), too strong in 6 of 14, with the right sign in 10 of 11 changes over 0.1 eV. Lone atoms' binding, nearly all on metals, had a median error of 26% (0.53 eV; always guessing the measured median gives 15%), too strong in 21 of 26, with the right sign in 48 of 62 changes over 0.1 eV. Whether the flat cluster of six is the lower gave the observed wetting in 50 of 59 pairs, and wrongly said 'wets' in 9 and 'does not wet' in 0, while guessing that metals alone are wetted gets 50. No nitride, silica or passivated face was among these. A search of twice the effort from another seed, on 25 random pairs of this sort, ended over 0.1 eV lower for 8 of 129 structures and as much higher for 1 (by at most 1.2 eV, or 11% of that one's binding against free atoms). It found 6 forms that the first hadn't, and missed 3. With a denser mesh (and a metal one layer thicker) or a wider sheet, the binding per atom of 12 clusters of four against free atoms moved by at most 0.09 eV (2%). Heaped less flat moved by at most 0.11 eV (10% of its mean size), but for one case whose new search missed the lowest heap, by 2.0 eV.", "doubts": ["Some of these results are doubtful; see the notes after them."], "energies_eV": {"heaped less flat, for the whole cluster (positive if flat is lower)": {"r²SCAN+rVV10": 0.17, "PBEsol": -0.11}, "binding per atom, against lone adatoms": {"r²SCAN+rVV10": 1.54, "PBEsol": 1.16}, "binding of the last atom, against a lone adatom": {"r²SCAN+rVV10": 2.28, "PBEsol": 1.91}, "binding per atom, against free atoms": {"r²SCAN+rVV10": 2.09, "PBEsol": 2.32}}, "agreement_on_the_sign": {"heaped less flat, for the whole cluster (positive if flat is lower)": "the methods disagree", "binding per atom, against lone adatoms": "all 2 methods agree"}, "structures_in_r²SCAN+rVV10": {"surface_cell_ang": [[10.35, 0.0], [-5.17, 8.96]], "flat": {"shape": "planar", "raised_atoms": 0, "distances_between_neighbours_ang": [2.77, 2.77, 2.77], "each_atom's_nearest_in_the_slab_ang": ["H 2.98, H 2.98, H 3.04", "H 2.98, H 2.98, H 3.05", "H 2.98, H 2.98, H 3.04"], "heights_over_the_clean_slab's_highest_atom_but_H_ang": [3.5, 3.5, 3.5], "largest_move_of_a_slab_atom_but_H_ang": 0.02, "bader_charge_e": -0.39, "atoms'_Hirshfeld_moments_muB": [0.5, 0.5, 0.5], "moment_of_the_cell_muB": 1.5, "work_function_eV": 4.47, "binding_within_the_cluster_lifted_off_and_frozen_eV": 5.11, "binding_of_that_frozen_cluster_to_the_slab_eV": 1.16, "distance_to_its_periodic_image_ang": 8.1, "atoms_from_its_middle_ang": ["Sb -1.60 0.01 0.00", "Sb 0.80 1.38 0.00", "Sb 0.79 -1.39 0.00"], "nearest_slab_atoms_ang": ["H -0.84 -1.45 -2.49", "H 1.68 0.00 -2.49", "H -0.84 1.45 -2.49", "H 1.68 -2.90 -2.49", "H -3.35 0.00 -2.49", "H 1.68 2.91 -2.49"]}, "heaped": {"shape": "planar", "raised_atoms": 1, "distances_between_neighbours_ang": [2.73, 2.8, 2.81], "each_atom's_nearest_in_the_slab_ang": ["N 2.21, H 2.40", "H 2.93, H 3.05, H 3.11", "H 2.63"], "heights_over_the_clean_slab's_highest_atom_but_H_ang": [2.28, 3.51, 3.47], "largest_move_of_a_slab_atom_but_H_ang": 0.21, "bader_charge_e": 0.09, "atoms'_Hirshfeld_moments_muB": [0.0, 0.3, 0.3], "moment_of_the_cell_muB": 0.7, "work_function_eV": 4.18, "binding_within_the_cluster_lifted_off_and_frozen_eV": 5.13, "binding_of_that_frozen_cluster_to_the_slab_eV": 0.97, "distance_to_its_periodic_image_ang": 7.8, "atoms_from_its_middle_ang": ["Sb -0.97 1.04 -0.81", "Sb 1.48 0.41 0.42", "Sb -0.51 -1.45 0.39"], "nearest_slab_atoms_ang": ["N -0.38 0.63 -2.89", "H 0.48 0.18 -2.52", "H -0.37 -2.36 -2.08", "H -3.11 2.12 -2.09", "H -0.37 3.60 -2.08", "H 2.22 -0.95 -2.07", "H 2.17 2.02 -2.07", "H -2.95 -0.95 -2.07", "N -2.99 2.07 -3.10"]}}, "lone_adatom": {"binding_against_the_free_atom_eV": {"r²SCAN+rVV10": 0.55, "RPBE": 0.14, "PBEsol": 1.16}, "in_r²SCAN+rVV10": {"each_atom's_nearest_in_the_slab_ang": ["N 2.13, N 2.13"], "heights_over_the_clean_slab's_highest_atom_but_H_ang": [1.81], "largest_move_of_a_slab_atom_but_H_ang": 0.25, "bader_charge_e": 0.67, "atoms'_Hirshfeld_moments_muB": [0.0], "moment_of_the_cell_muB": 0.0, "work_function_eV": 3.12}}, "free_atom's_unpaired_electrons": {"r²SCAN+rVV10": 3.0, "RPBE": 3.0, "PBEsol": 3.0}, "clean_slab_in_r²SCAN+rVV10": {"work_function_eV": 2.51}, "other_runs": "Those of the lone adatom, the clean slab and the other references are in this pair's record of two atoms, and each smaller cluster's in its own.", "notes_on_the_results": {"doubts": ["The flat cluster rests on top of the surface's caps, 1.2 Å higher than the foot of the heaped one, which reaches between them, so heaped less flat isn't a preference of shape. Starts at the lone adatom's depth left no lower intact flat one, though a flat one between them may have been missed.", "The lone adatom is only metastable. A separate search found one that stretches or opens a bond of the surface, and is more strongly bound by 0.83 eV in r²SCAN+rVV10 (60% of its binding) and 0.62 eV in RPBE (81% of its binding).", "No energy in RPBE is given that would use r²SCAN+rVV10's heaped cluster of 3. "]}, "run_times": ["relaxations with a learned potential, and not DFT, 4 runs (123 atoms): 1 to 14 s each on one shared H100.", "search for a cluster's structures on the learned potential PET-MAD-S v1.6.0 (123 atoms): 471 s on 8 vCPUs (AMD EPYC).", "search for a cluster's structures on the learned potential PET-OMat-S v1.0.0 (123 atoms): 420 s on 8 vCPUs (AMD EPYC).", "r²SCAN+rVV10 points of a first look at a cluster, in the DFT code, 2 runs (123 atoms): 106 to 110 s each on 8 vCPUs (AMD EPYC, AMD EPYC 9755).", "r²SCAN+rVV10 points of a first look at a cluster (first steps chosen on PET-MAD-S v1.6.0, corrected to them), in the DFT code, 6 runs (123 atoms): 93 to 185 s each on 8 vCPUs (AMD EPYC, Intel Xeon).", "r²SCAN+rVV10 points of a first look at a cluster (first steps chosen on PET-OMat-S v1.0.0, corrected to them), in the DFT code, 8 runs (123 atoms): 94 to 402 s each on 8 vCPUs (AMD EPYC, Intel Xeon).", "r²SCAN+rVV10 points that relax a cluster, with the search for lower states, in the DFT code, 2 runs (123 atoms): 2,275 to 2,518 s each on 32 vCPUs (Intel Xeon).", "r²SCAN+rVV10 points that relax a cluster, with the search for lower states (first steps chosen on PET-MAD-S v1.6.0, corrected to them), in the DFT code, 2 runs (123 atoms): 2,133 to 2,819 s each on 32 vCPUs (AMD EPYC 9755, Intel Xeon).", "r²SCAN+rVV10 points that relax a cluster, with the search for lower states (first steps chosen on PET-OMat-S v1.0.0, corrected to them), in the DFT code, 2 runs (123 atoms): 1,934 to 4,286 s each on 32 vCPUs (AMD EPYC, Intel Xeon).", "search for a cluster's structures at the lone adatom's depth, on the learned potential PET-MAD-S v1.6.0 (123 atoms): 165 s on 16 vCPUs (AMD EPYC).", "search for a cluster's structures at the lone adatom's depth, on the learned potential PET-OMat-S v1.0.0 (123 atoms): 119 s on 16 vCPUs (Intel Xeon).", "r²SCAN+rVV10 points of a first look at a cluster (first steps chosen on PET-MAD-S v1.6.0, corrected to them), in the DFT code, 4 runs (123 atoms): 21 to 31 s each on one H100.", "r²SCAN+rVV10 points of a first look at a cluster (first steps chosen on PET-OMat-S v1.0.0, corrected to them), in the DFT code, 4 runs (123 atoms): 17 to 37 s each on one H100.", "r²SCAN+rVV10 points that relax a cluster (first steps chosen on PET-OMat-S v1.0.0, corrected to them), in the DFT code (123 atoms): 14 s on one H100.", "r²SCAN+rVV10 points that relax a cluster, with the search for lower states (first steps chosen on PET-MAD-S v1.6.0, corrected to them), in the DFT code (123 atoms): 101 s on one H100.", "RPBE points that relax a cluster, with the search for lower states, in the DFT code (123 atoms): 643 s on 32 vCPUs (AMD EPYC).", "PBEsol points that relax a cluster, with the search for lower states, in the DFT code (123 atoms): 650 s on 32 vCPUs (AMD EPYC).", "r²SCAN+rVV10 single points of a cluster lifted off its slab, with the search for lower states, in the DFT code (3 atoms): 78 s on 8 vCPUs (AMD EPYC).", "RPBE points that relax a cluster, with the search for lower states (first steps chosen on PET-MAD-S v1.6.0, corrected to them), in the DFT code (123 atoms): 47 s on one H100.", "PBEsol points that relax a cluster, with the search for lower states (first steps chosen on PET-MAD-S v1.6.0, corrected to them), in the DFT code (123 atoms): 62 s on one H100.", "r²SCAN+rVV10 single points of a cluster lifted off its slab, with the search for lower states, in the DFT code (3 atoms): 13 s on one H100."]}